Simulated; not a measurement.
{"material": "amorphous As₁₄Si₁₄Te₇₂", "family": "chalcogenide glasses", "design": {"Ge": 0, "As": 14, "Sb": 0, "Si": 14, "Ga": 0, "chalcogens": {"Te": 100}}, "nominal_atomic_percent": {"As": 14, "Si": 14, "Te": 72.0}, "method": "One small cell of this glass, which a learned potential quenched from the melt. r²SCAN-D3 in the DFT code relaxed the atoms without spin, in a cell whose volume the potential had set, and HSE06 was run on the result. A gap lies between a cell's highest filled and lowest empty levels at Γ. The gap without tail states leaves about four orbitals per hundred atoms out of each band. The formation energy is from the elements' crystals, with no correction. The quench is many orders of magnitude faster than any real melt's, and the glass has no hydrogen or pores, so a deposited film may be denser or lighter. This composition may crystallise or unmix when it is really melted. In tests r²SCAN-D3 lowered the potential's resting cells by 20 to 75 meV/atom, so the potential's structures are approximate.", "check_against_measurements": "None of these values has been checked against measurements.", "atoms_in_the_cell": {"As": 12, "Si": 11, "Te": 58}, "shows_crystalline_order": false, "formation_energy_ev_per_atom": 0.058, "r2scan_gap_ev": 0.78, "r2scan_gap_without_tail_states_ev": 1.147, "hse06_gap_ev": 1.152, "hse06_gap_without_tail_states_ev": 1.54, "relaxation": {"converged": true, "steps": 12, "energy_change_ev": -2.071, "largest_force_left_ev_per_angstrom": 0.034}, "structure_from_the_learned_potential": {"cubic_cell_side_angstrom": 14.145, "positions_angstrom": {"As": [[2.767, 2.678, 4.132], [9.252, 7.483, 8.504], [9.788, 12.069, 5.466], [0.32, 10.001, 5.78], [8.795, 13.146, 7.466], [7.043, 9.337, 11.599], [10.568, 0.792, 7.44], [5.64, 1.511, 9.454], [10.308, 9.12, 10.081], [8.337, 10.592, 9.839], [2.615, 10.186, 10.615], [13.729, 11.358, 1.831]], "Si": [[0.936, 8.572, 7.611], [6.917, 13.844, 6.165], [8.608, 3.813, 8.003], [6.987, 13.003, 11.872], [1.314, 4.617, 6.914], [11.754, 5.074, 12.818], [0.932, 3.321, 2.731], [5.58, 12.011, 3.846], [2.945, 1.825, 0.304], [9.416, 4.929, 0.928], [7.991, 6.494, 3.926]], "Te": [[8.181, 2.138, 9.873], [5.615, 1.74, 6.805], [9.384, 8.477, 12.47], [3.877, 13.884, 13.395], [12.669, 7.357, 12.259], [4.419, 7.132, 13.402], [7.016, 6.78, 9.694], [3.419, 8.155, 7.433], [6.631, 8.294, 5.062], [11.958, 4.907, 1.201], [8.297, 7.122, 1.49], [6.527, 9.911, 2.794], [6.425, 11.115, 13.468], [3.028, 5.108, 5.116], [2.577, 4.053, 9.033], [1.481, 13.452, 4.393], [2.326, 1.278, 8.502], [6.608, 5.247, 7.326], [5.588, 13.027, 9.746], [2.238, 8.959, 4.326], [0.802, 12.218, 13.712], [9.841, 1.416, 0.011], [0.188, 9.769, 9.711], [1.224, 5.487, 1.437], [9.499, 2.66, 5.931], [3.381, 12.368, 2.647], [6.742, 4.328, 4.222], [5.503, 4.617, 12.767], [1.459, 12.129, 6.821], [7.23, 13.94, 3.646], [3.836, 6.434, 1.905], [0.566, 1.448, 1.056], [12.978, 3.516, 4.106], [6.434, 0.924, 13.197], [9.783, 11.835, 1.627], [0.751, 6.05, 11.245], [13.731, 6.451, 7.215], [13.052, 13.7, 9.661], [10.264, 6.153, 4.973], [10.486, 5.219, 9.007], [3.611, 7.767, 10.224], [11.883, 13.668, 5.542], [10.885, 9.992, 6.685], [8.356, 2.977, 2.087], [9.249, 4.705, 12.548], [11.722, 1.027, 11.624], [11.722, 10.249, 0.512], [11.369, 14.114, 1.779], [5.376, 11.839, 6.341], [2.232, 9.868, 13.213], [9.398, 12.594, 11.239], [0.006, 2.471, 6.423], [1.427, 14.002, 10.767], [11.042, 8.701, 4.25], [13.271, 3.495, 11.574], [4.491, 2.54, 2.144], [3.024, 3.413, 12.475], [0.616, 8.946, 2.048]]}}, "structure_relaxed_by_dft": {"cubic_cell_side_angstrom": 14.145, "positions_angstrom": {"As": [[2.647, 2.688, 3.926], [9.273, 7.328, 8.595], [9.659, 11.921, 5.674], [0.311, 10.127, 5.772], [8.831, 13.217, 7.676], [7.25, 9.057, 11.699], [10.593, 0.815, 7.434], [5.601, 1.49, 9.44], [10.266, 9.048, 10.142], [8.184, 10.442, 9.852], [2.512, 10.346, 10.686], [13.949, 11.557, 1.836]], "Si": [[0.868, 8.531, 7.465], [6.978, 13.805, 6.288], [8.621, 3.701, 7.917], [6.84, 12.87, 11.855], [1.269, 4.594, 6.793], [11.934, 5.317, 12.773], [0.909, 3.397, 2.471], [5.673, 12.016, 3.9], [2.998, 1.714, 0.224], [9.418, 5.012, 0.769], [8.037, 6.547, 3.776]], "Te": [[8.194, 1.955, 9.723], [5.447, 1.577, 6.836], [9.669, 8.659, 12.71], [3.897, 13.625, 13.555], [12.673, 7.534, 11.861], [4.637, 7.02, 13.39], [7.005, 6.673, 9.68], [3.38, 8.129, 7.398], [6.616, 8.261, 4.937], [11.889, 5.498, 1.171], [8.148, 7.131, 1.333], [6.317, 9.888, 2.667], [5.942, 10.825, 13.115], [3.024, 5.099, 5.001], [2.568, 3.96, 8.891], [2.076, 13.711, 5.012], [2.039, 1.218, 8.568], [6.612, 5.158, 7.371], [5.426, 13.011, 9.761], [2.159, 9.101, 4.206], [1.127, 12.165, 13.734], [9.95, 0.794, 13.988], [0.164, 9.825, 9.538], [1.182, 5.652, 1.285], [9.41, 2.528, 5.81], [3.401, 12.567, 2.924], [6.914, 4.309, 3.976], [5.486, 4.458, 12.676], [1.639, 11.947, 7.116], [7.288, 13.991, 3.78], [3.75, 6.594, 1.813], [0.599, 1.406, 0.902], [12.928, 3.543, 3.834], [6.493, 0.762, 13.27], [10.057, 11.806, 2.116], [0.887, 6.262, 11.08], [13.691, 6.412, 7.08], [12.609, 13.692, 10.472], [10.266, 6.136, 4.856], [10.56, 5.003, 8.954], [3.762, 8.111, 10.157], [11.772, 13.503, 5.539], [10.876, 9.957, 6.935], [8.473, 3.011, 1.966], [9.486, 4.671, 12.395], [11.345, 1.683, 11.753], [11.919, 10.692, 0.397], [11.186, 0.143, 2.373], [5.718, 11.602, 6.379], [1.92, 9.551, 13.127], [9.231, 12.349, 11.356], [14.064, 2.509, 6.186], [1.123, 0.06, 10.903], [11.382, 8.613, 4.547], [13.651, 3.841, 11.644], [4.478, 2.612, 2.047], [3.013, 3.3, 12.395], [0.245, 9.018, 2.177]]}}, "run_times": ["a learned potential's quench at 0.5 K/ps in LAMMPS, 4 melts to a run, 4 runs (400 atoms): 5,758 to 5,850 s each on 4 vCPUs (AMD EPYC).", "a learned potential's quench of 6 small cells in LAMMPS (82 atoms): 227 s on 4 vCPUs (AMD EPYC).", "r²SCAN-D3 relaxation, 6 runs (76 to 82 atoms): 143 to 604 s each on 16 vCPUs (AMD EPYC, Intel Xeon).", "r²SCAN-D3 single point, 6 runs (76 to 82 atoms): 10 to 29 s each on 16 vCPUs (AMD EPYC, Intel Xeon).", "HSE06 single point, 5 runs (76 to 82 atoms): 48 to 113 s each on 16 vCPUs (Intel Xeon).", "HSE06 single point (81 atoms): 940 s on 16 vCPUs (Intel Xeon)."]}